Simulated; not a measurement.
{"formula": "Ta4Ir2N", "space_group": "Fd-3m", "property": "orbital make-up of the electronic states", "method": {"name": "r²SCAN, with Löwdin's projections of the states", "program": "our DFT code", "known_error": "In our tests on 61 crystals, our DFT code and VASP agreed within 0.05 eV on a centre and 1 point on a share nine times in ten, but another choice of orbitals often changes a share by 10 to 60% of itself, and typically moves a centre by 0.1 eV, or by 0.3 for an early metal's d and 0.7 for a metal's p."}, "notes": ["Our DFT code projects the states on free atoms' orbitals, made orthogonal by Löwdin's method, and our own script averages over energy, so counts and shares are approximate.", "A shell's centre is the mean energy of the middle 80% of its filled states, over all its element's atoms, and its marks are the means around their 10% and 90% points. Its count includes its share of the bonds, so a formally empty shell has one too.", "What a shell has below the lowest energy that is counted, as in the 2s bands of N, O and F, is left out, so its count can be short.", "Energies are from the Fermi level, and states are counted down to −12 eV. A shell may have gaps between its marks, so its centre is a mean and needn't be a level. Weight in a distant band can pull a mark far out, and the centre too.", "Densities of states are of both spins, and are converged to about 5%, except beside narrow peaks and in dips. Those at the Fermi level are averaged over about 0.1 eV, so beside a steep edge they take in its tail.", "The rest of the states lies in shells that aren't named, such as most elements' outer s, or in no orbital, as between the atoms. Most metals' empty p shells aren't projected on, so their neighbours' counts and shares take in part of that weight.", "These states are calculated without spin–orbit coupling, which would split Ir 5d and Ta 5d."], "values": {"filled_shells": {"Ta 5d": {"electrons_per_atom": 3.8, "centre_eV": -3.44, "lower_mark_eV": -6.6, "upper_mark_eV": -0.6}, "Ir 5d": {"electrons_per_atom": 7.8, "centre_eV": -4.03, "lower_mark_eV": -5.8, "upper_mark_eV": -1.6}, "N 2p": {"electrons_per_atom": 4.1, "centre_eV": -6.42, "lower_mark_eV": -8.0, "upper_mark_eV": -3.8}}, "states_at_the_fermi_level_per_eV_per_atom": 0.83, "mean_states_per_eV_per_atom_in_ranges_from_the_fermi_level": {"−1.5 to 0 eV": 0.57, "−0.3 to 0 eV": 0.7, "0 to 0.3 eV": 1.02, "0 to 1.5 eV": 0.67}, "shares_at_the_fermi_level_percent": {"Ta 5d": 68, "Ir 5d": 25, "N 2p": 1, "the rest": 5}, "states_at_the_fermi_level_per_eV_per_atom_of_its_element": {"Ta 5d": 0.99, "Ir 5d": 0.73, "N 2p": 0.079}}, "structure": {"origin_choice": 2, "cell": {"a": 11.889}, "sites": [["Ta", "16c", 0, 0, 0], ["Ta", "48f", 0.4396, 0.125, 0.125], ["Ir", "32e", 0.2159, 0.2159, 0.2159], ["N", "16d", 0.5, 0.5, 0.5]], "relaxed_in": "r²SCAN", "starting_structure": "a guess, made by putting other elements into another crystal's structure, and relaxing or resizing it with learned potentials"}, "ground_state": {"method": "r²SCAN", "program": "our DFT code", "energy_above_hull_meV_per_atom": 35, "magnetic_order": "none"}, "notes_on_the_results": {"notes": ["Within 1.5 eV of the Fermi level the density of states, per eV and atom and averaged over about 0.1 eV, is highest (1.12) at +0.20 eV. It stays above half of that from −0.23 to +0.97 eV. Within 1.5 eV of the Fermi level it is lowest (0.21) at −0.55 eV."]}, "run_times": {"this_property": ["Our DFT code, r²SCAN single point with density of states (28 atoms, 5×5×5 k-mesh, 10×10×10 k-mesh for the density of states): 65 s on 16 vCPUs (Intel Xeon)."]}}